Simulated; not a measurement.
{"title": "Ordered monolayers of R–SO₃H (R = 1H,1H,2H,2H-perfluorodecyl) on bare Ni(111)", "method": "Plane-wave PAW DFT in VASP 6.6.1, at 0 K with no vibrations. rev-vdW-DF2 relaxed the structures, and r²SCAN+rVV10, optB88-vdW and BEEF-vdW are single points on those. The three vdW-DFs use VASP's recommended PAW datasets at 500 eV, and r²SCAN+rVV10 harder ones at 600 eV. The single points have real-space projectors, a dipole correction and on a metal a finer mesh of k-points than the relaxations. Smearing is Gaussian, of 0.15 eV on a metal and otherwise 0.03, and energies are extrapolated to none. At each density, rigid molecules with extended chains were packed from random starts, the learned potential PET-MAD-S with D3 relaxed and varied the best of those, and DFT relaxed the lowest few. The free molecule is the lowest of up to four conformers, with its chain extended. The face is a ferromagnet, with collinear spins.", "known_errors": "This kind of calculation missed our marks against measured monolayers, each of which was compared at its measured density, or else at the one with the lowest energy per molecule. For 33 layers the change of work function was off by 0.5 to 0.6 eV (69 to 87%, by the functional), mostly too negative, which is about as poor as guessing one value. Only 8 of those were measured from a clean face, and there rev-vdW-DF2 was off by 0.4 eV (56%). The tilts of 22 were off by 23° (109%), mostly too large. The thicknesses of 13 were off by 18%, and the densities of 18 by 19%, both mostly too small. The energies are unchecked. A second, harder search of 55 random layers found a packing over 0.1 eV lower for 3 of them, by up to 0.3 eV (16%). It moved their changes of work function, which depend strongly on the packing, by about 0.14 eV (12%) on average, and by up to 1.6 eV. Finer k-points moved 16 layers' energies by at most 0.02 eV (0.3% on average). The layer is a perfect crystal with at most three molecules in its cell, on a flat face. So small a cell can space the heads unevenly, which overstates a layer's crowding. A real layer has disordered chains, domains and pinholes, and may rebuild the face, as thiolates do on Cu, Ag and Au by binding adatoms. The search started from the stated form of the head, with acidic protons free to move, so another form may be lower. No barrier to forming the layer, or to its falling apart, was calculated. The energies leave out the entropy that a gas loses on binding, and any solvent, so they don't by themselves say which density forms. ", "face": {"name": "bare Ni(111)", "made": "The slab was cut from the bulk crystal, with 4 atomic layers. The lowest 2 are held at the bulk's places. It keeps the lattice constants of r²SCAN+rVV10, and was relaxed again in each layer's own cell."}, "molecule": {"formula": "C₁₀H₅F₁₇O₃S", "smiles": "OS(=O)(=O)CCC(F)(F)C(F)(F)C(F)(F)C(F)(F)C(F)(F)C(F)(F)C(F)(F)C(F)(F)F", "R": "1H,1H,2H,2H-perfluorodecyl"}, "equation": "R–SO₃H → RSO₃* + ½ H₂", "notation": "* marks what is on the face, and a negative energy is downhill from the clean face and the gas. A tilt is from the face's normal, and the thickness runs from the clean face's highest atom to each molecule's highest, both other than H, and is averaged over the cell's molecules. The change of work function is that of the vacuum level over the face, against that under the slab. The change of moment is the whole cell's spin less the clean slab's, and is uncertain by about 0.2 μB, a third of a thiolate's.", "layers": [{"molecules_per_nm²": 3.21, "area_per_molecule_Å²": 31.2, "molecules_in_the_cell": 1, "k_points": "7×9, and 5×6 in r²SCAN+rVV10", "energy_of_the_equation_per_molecule_eV": {"rev-vdW-DF2": -1.75, "r²SCAN+rVV10": -2.38, "optB88-vdW": -2.41, "BEEF-vdW": -1.69}, "energy_per_area_in_rev-vdW-DF2_eV_per_nm²": -5.6, "change_of_work_function_eV": {"rev-vdW-DF2": 0.75, "r²SCAN+rVV10": 0.82, "optB88-vdW": 0.81, "BEEF-vdW": 0.94}, "change_of_moment_per_molecule_μB": {"rev-vdW-DF2": 0.2, "r²SCAN+rVV10": 0.3, "optB88-vdW": 0.2, "BEEF-vdW": 0.2}, "work_function_of_the_clean_slab_eV": {"rev-vdW-DF2": 5.38, "r²SCAN+rVV10": 5.02, "optB88-vdW": 5.38, "BEEF-vdW": 5.28}, "tilt_of_each_tail_degrees": [40], "thickness_Å": 13.9, "gauche_bonds_within_the_cell's_tails": 0, "each_molecule's_bonds_to_the_face_Å": ["O–Ni 1.96, O–Ni 1.97"], "packings_relaxed_with_the_potential": 80, "DFT's_other_packings_above_it_eV_per_molecule": [0.04, 0.14]}, {"molecules_per_nm²": 2.75, "area_per_molecule_Å²": 36.4, "molecules_in_the_cell": 1, "k_points": "7×7, and 5×5 in r²SCAN+rVV10", "energy_of_the_equation_per_molecule_eV": {"rev-vdW-DF2": -1.77, "r²SCAN+rVV10": -2.4, "optB88-vdW": -2.33, "BEEF-vdW": -1.67}, "energy_per_area_in_rev-vdW-DF2_eV_per_nm²": -4.9, "change_of_work_function_eV": {"rev-vdW-DF2": -0.78, "r²SCAN+rVV10": -0.82, "optB88-vdW": -0.74, "BEEF-vdW": -0.6}, "change_of_moment_per_molecule_μB": {"rev-vdW-DF2": 0.2, "r²SCAN+rVV10": 0.6, "optB88-vdW": 0.1, "BEEF-vdW": 0.2}, "work_function_of_the_clean_slab_eV": {"rev-vdW-DF2": 5.36, "r²SCAN+rVV10": 5.01, "optB88-vdW": 5.38, "BEEF-vdW": 5.28}, "tilt_of_each_tail_degrees": [47], "thickness_Å": 13.2, "gauche_bonds_within_the_cell's_tails": 0, "each_molecule's_bonds_to_the_face_Å": ["O–Ni 2.04, O–Ni 2.07, O–Ni 2.15"], "packings_relaxed_with_the_potential": 68, "DFT's_other_packings_above_it_eV_per_molecule": [0.05, 0.05]}, {"molecules_per_nm²": 2.4, "area_per_molecule_Å²": 41.6, "molecules_in_the_cell": 1, "k_points": "7×7, and 5×5 in r²SCAN+rVV10", "energy_of_the_equation_per_molecule_eV": {"rev-vdW-DF2": -1.7, "r²SCAN+rVV10": -2.37, "optB88-vdW": -2.22, "BEEF-vdW": -1.53}, "energy_per_area_in_rev-vdW-DF2_eV_per_nm²": -4.1, "change_of_work_function_eV": {"rev-vdW-DF2": -1.3, "r²SCAN+rVV10": -1.33, "optB88-vdW": -1.27, "BEEF-vdW": -1.14}, "change_of_moment_per_molecule_μB": {"rev-vdW-DF2": 0.2, "r²SCAN+rVV10": 0.3, "optB88-vdW": 0.2, "BEEF-vdW": 0.2}, "work_function_of_the_clean_slab_eV": {"rev-vdW-DF2": 5.37, "r²SCAN+rVV10": 5.01, "optB88-vdW": 5.39, "BEEF-vdW": 5.27}, "tilt_of_each_tail_degrees": [54], "thickness_Å": 12.2, "gauche_bonds_within_the_cell's_tails": 0, "each_molecule's_bonds_to_the_face_Å": ["O–Ni 2.05, O–Ni 2.07, O–Ni 2.11"], "packings_relaxed_with_the_potential": 78, "DFT's_other_packings_above_it_eV_per_molecule": [0.05]}], "between_the_densities": {"molecules_per_nm²_with_the_lowest_energy_per_molecule": {"rev-vdW-DF2": 2.75, "r²SCAN+rVV10": 2.75, "optB88-vdW": 3.21, "BEEF-vdW": 3.21}, "one_density_is_within_0.05_eV_of_the_lowest_in_every_method": true, "energy_of_each_added_molecule_eV": {"from 2.40 to 2.75 per nm²": {"rev-vdW-DF2": -2.3, "r²SCAN+rVV10": -2.6, "optB88-vdW": -3.1, "BEEF-vdW": -2.6}, "from 2.75 to 3.21 per nm²": {"rev-vdW-DF2": -1.6, "r²SCAN+rVV10": -2.3, "optB88-vdW": -2.9, "BEEF-vdW": -1.8}}, "note": "An added molecule's energy is a small difference between two layers, which magnifies their errors several times."}, "structure_of_one_layer": {"molecules_per_nm²": 3.21, "cell_Å": [[-1.225, 6.366, 0.0], [-4.901, 0.0, 0.0], [0.0, 0.0, 42.0]], "atoms_Å": ["Ni -4.90 1.41 1.00 held", "Ni -3.68 0.71 3.00 held", "Ni -3.69 6.36 5.05", "Ni -2.45 5.63 6.98", "Ni -1.23 3.54 1.00 held", "Ni -4.90 2.83 3.00 held", "Ni -3.67 2.11 5.03", "Ni -2.44 1.42 7.14", "Ni -2.45 5.66 1.00 held", "Ni -1.23 4.95 3.00 held", "Ni -4.90 4.25 5.03", "Ni -3.68 3.53 6.99", "Ni -2.45 1.41 1.00 held", "Ni -1.23 0.71 3.00 held", "Ni -6.12 6.35 5.02", "Ni -4.92 5.63 7.12", "Ni -3.68 3.54 1.00 held", "Ni -2.45 2.83 3.00 held", "Ni -1.23 2.11 5.02", "Ni -4.91 1.41 6.98", "Ni -4.90 5.66 1.00 held", "Ni -3.68 4.95 3.00 held", "Ni -2.45 4.24 5.00", "Ni -1.23 3.52 6.99", "O -2.36 1.35 9.11", "S -2.92 0.21 9.93", "O -3.83 -0.64 9.08", "O -1.91 -0.53 10.63", "C -4.02 0.99 11.10", "C -3.25 1.96 12.00", "C -4.19 2.64 12.98", "F -5.14 3.37 12.29", "F -4.87 1.70 13.72", "C -3.44 3.60 13.95", "F -2.48 2.85 14.59", "F -2.82 4.55 13.18", "C -4.29 4.33 15.05", "F -5.28 5.04 14.41", "F -4.86 3.38 15.85", "C -3.49 5.33 15.95", "F -2.98 6.31 15.15", "F -2.47 4.65 16.54", "C -4.33 6.03 17.09", "F -4.85 5.06 17.89", "F -5.35 6.72 16.49", "C -3.53 7.03 17.99", "F -2.53 6.34 18.62", "F -2.98 8.00 17.20", "C -4.38 7.74 19.10", "F -4.92 6.81 19.92", "F -5.38 8.46 18.50", "C -3.60 8.75 20.01", "F -2.61 8.14 20.69", "F -3.07 9.76 19.28", "F -4.48 9.28 20.89", "H -4.80 1.50 10.50", "H -4.49 0.17 11.66", "H -2.48 1.43 12.57", "H -2.76 2.75 11.40"]}, "run_times": ["rev-vdW-DF2 relaxation of a molecule in VASP, with the learned potential PET-MAD-S choosing the steps, 3 runs (36 atoms): 554 to 1,291 s each on 32 vCPUs (AMD EPYC).", "single points of a molecule in VASP, in rev-vdW-DF2, optB88-vdW, BEEF-vdW (36 atoms): 1,272 s on 32 vCPUs (AMD EPYC).", "single points of a molecule in VASP, in r²SCAN+rVV10 (36 atoms): 409 s on 32 vCPUs (Intel Xeon).", "rev-vdW-DF2 relaxation of a molecule in VASP, with the learned potential PET-MAD-S choosing the steps (2 atoms): 160 s on 8 vCPUs (AMD EPYC).", "single points of a molecule in VASP, in rev-vdW-DF2, optB88-vdW, BEEF-vdW (2 atoms): 206 s on 8 vCPUs (AMD EPYC).", "single points of a molecule in VASP, in r²SCAN+rVV10 (2 atoms): 183 s on 8 vCPUs (AMD EPYC).", "search over packings with the learned potential PET-MAD-S and D3, 3 runs (59 to 67 atoms): 370 to 509 s each on 16 vCPUs (AMD EPYC).", "rev-vdW-DF2 relaxation in VASP, with the learned potential PET-MAD-S choosing the steps, 10 runs (59 to 67 atoms): 7,295 to 33,727 s each on 32 vCPUs (AMD EPYC, Intel Xeon).", "rev-vdW-DF2 relaxation in VASP, with the learned potential PET-MAD-S choosing the steps, 8 runs (24 to 32 atoms): 1,903 to 3,690 s each on 16 vCPUs (AMD EPYC, Intel Xeon).", "single points in VASP, in rev-vdW-DF2, optB88-vdW, BEEF-vdW, with spin, 10 runs (24 to 67 atoms): 3,280 to 15,165 s each on 32 vCPUs (AMD EPYC, Intel Xeon).", "single points in VASP, in r²SCAN+rVV10, with spin, 6 runs (24 to 67 atoms): 6,404 to 25,666 s each on 32 vCPUs (AMD EPYC, Intel Xeon)."]}